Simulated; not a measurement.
{"formula": "RaPb5Br12", "space_group": "C2/m", "property": "Bader charges", "method": {"name": "r²SCAN+rVV10, with Bader's analysis of the density", "program": "our DFT code", "known_error": "In our tests on over 100 crystals, our DFT code's and VASP's mean charges of an element differed by 0.01 e in the median, and by about 0.3 e at most, in perchlorates, where our DFT code's match a calculation with all the electrons."}, "notes": ["Sites are numbered by element in the order of the structure's list, and are given only where an element's atoms differ by 0.05 e or more.", "A Bader charge is not an oxidation state: in a salt it's usually smaller, and in an alloy it also counts how the atoms share the space.", "Our own script averages the atoms' charges, and gives any maximum of the density on a bond between two like atoms of a non-metal or metalloid to those atoms.", "The values leave out spin–orbit coupling.", "The remaining notes are on the crystal's structure and ground state.", "Nearly all the compounds of Ra from which the hull is built are copies of like elements' compounds, so a missing competing phase is likelier than usual.", "Without spin–orbit coupling, the gap in r²SCAN+rVV10 of a halide of Tl or Pb is typically about 10% too narrow.", "With spin–orbit coupling a gap in r²SCAN+rVV10 is usually too narrow, so it needn't be nearer the real one than the gap without."], "values": {"mean_charges_e": {"Ra": 1.59, "Pb": 1.2, "Br": -0.63}, "charges_of_unlike_sites_e": {"Br1": -0.62, "Br2": -0.66, "Br3": -0.6, "Br4": -0.66}, "mean_basin_volumes_Å3": {"Ra": 32.5, "Pb": 25.8, "Br": 40.2}}, "structure": {"cell": {"a": 7.886, "b": 13.655, "c": 12.409, "beta": 102.24}, "sites": [["Ra", "2a", 0, 0, 0], ["Pb", "2d", 0, 0.5, 0.5], ["Pb", "4g", 0, 0.3334, 0], ["Pb", "4h", 0, 0.1666, 0.5], ["Br", "4i", 0.1232, 0, 0.3663], ["Br", "4i", 0.3129, 0, 0.8626], ["Br", "8j", 0.1236, 0.3328, 0.3725], ["Br", "8j", 0.2252, 0.1794, 0.1372]], "relaxed_in": "r²SCAN+rVV10", "starting_structure": "a guess, made by putting other elements into another crystal's structure, with its cell estimated from like compounds, by learned potentials and a fit to DFT's volumes"}, "ground_state": {"method": "r²SCAN+rVV10", "program": "our DFT code", "energy_above_hull_meV_per_atom": 66, "magnetic_order": "none"}, "run_times": {"this_property": ["Our DFT code, r²SCAN+rVV10 single point with Bader charges (18 atoms, 63 k-points): 35 s on 16 vCPUs (Intel Xeon)."]}}